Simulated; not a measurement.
{"formula": "EuCuCmTe3", "space_group": "Cmcm", "property": "Bader charges", "method": {"name": "r²SCAN+rVV10, with Bader's analysis of the density", "program": "our DFT code", "known_error": "In our tests on over 100 crystals, our DFT code's and VASP's mean charges of an element differed by 0.01 e in the median, and by about 0.3 e at most, in perchlorates, where our DFT code's match a calculation with all the electrons."}, "notes": ["A Bader charge is not an oxidation state: in a salt it's usually smaller, and in an alloy it also counts how the atoms share the space.", "Our own script averages the atoms' charges, and gives any maximum of the density on a bond between two like atoms of a non-metal or metalloid to those atoms.", "The values leave out spin–orbit coupling.", "The remaining notes are on the crystal's structure and ground state.", "Nearly all the compounds of Cm from which the hull is built are copies of like elements' compounds, so a missing competing phase is likelier than usual.", "r²SCAN can make the volume of a compound of divalent Eu 5% too small.", "r²SCAN puts europium's filled 4f states too high, so the real gap may be much wider than r²SCAN's.", "With spin–orbit coupling a gap in r²SCAN+rVV10 is usually too narrow, so it needn't be nearer the real one than the gap without.", "r²SCAN+rVV10 can choose the wrong magnetic order, or give one to a crystal that really has none."], "caution": "The crystal's structure or ground state is in some doubt; see the notes after the results.", "values": {"mean_charges_e": {"Eu": 1.42, "Cu": 0.14, "Cm": 1.6, "Te": -1.05}, "mean_basin_volumes_Å3": {"Eu": 22.1, "Cu": 16.1, "Cm": 21.1, "Te": 38.9}}, "structure": {"cell": {"a": 4.322, "b": 14.263, "c": 11.422}, "sites": [["Eu", "4c", 0, 0.2454, 0.25], ["Cu", "4c", 0, 0.5287, 0.25], ["Cm", "4a", 0, 0, 0], ["Te", "4c", 0, 0.9185, 0.25], ["Te", "8f", 0, 0.3551, 0.5712]], "relaxed_in": "r²SCAN+rVV10", "starting_structure": "a guess, made by putting other elements into another crystal's structure, with its cell estimated from like compounds, by learned potentials and a fit to DFT's volumes"}, "ground_state": {"method": "r²SCAN+rVV10", "program": "our DFT code", "energy_above_hull_meV_per_atom": 0, "magnetic_order": "ferrimagnetic", "kind_of_order_is_decided_in_this_method": false}, "notes_on_the_results": {"notes": ["The remaining notes are on the crystal's structure and ground state.", "The magnetic order is undecided, since the lowest states are too close to rank with confidence.", "The gap depends on the order: in r²SCAN+rVV10 and on the same k-points, another state, with opposed spins and no net moment, has a gap that is 0.05 eV wider."]}, "run_times": {"this_property": ["Our DFT code, r²SCAN+rVV10 single point with Bader charges (12 atoms, 108 k-points, spin-polarised): 2.1 min on 16 vCPUs (Intel Xeon)."]}}